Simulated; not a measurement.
{"series": "Grain boundaries in IrAl (CsCl type): symmetric tilt about [1-10]", "what_changes": "the tilt angle, which is 0° on (001)", "about": "These values are gathered from the members' own records, and the series may have further members that aren't given here. A pair of members is compared in the methods that have both. The methods disagree on it if two put it in opposite orders, each by more than any stated margin, and it's otherwise too close to tell if one is within that margin. Signs are counted likewise. A percentage is null where the mean size is within the margin. Agreement between methods doesn't show that they're right.", "quantities": [{"quantity": "the boundary's energy, in J/m²", "methods_and_checks": [{"for": ["22.8°, Σ51 (117)[1-10] symmetric tilt boundary", "26.5°, Σ19 (116)[1-10] symmetric tilt boundary", "31.6°, Σ27 (115)[1-10] symmetric tilt boundary", "38.9°, Σ9 (114)[1-10] symmetric tilt boundary", "44.0°, Σ57 (227)[1-10] symmetric tilt boundary", "50.5°, Σ11 (113)[1-10] symmetric tilt boundary", "59.0°, Σ33 (225)[1-10] symmetric tilt boundary", "70.5°, Σ3 (112)[1-10] symmetric tilt boundary", "80.6°, Σ43 (335)[1-10] symmetric tilt boundary", "93.4°, Σ17 (334)[1-10] symmetric tilt boundary", "97.0°, Σ57 (445)[1-10] symmetric tilt boundary", "109.5°, Σ3 (111)[1-10] symmetric tilt boundary", "129.5°, Σ11 (332)[1-10] symmetric tilt boundary", "134.0°, Σ59 (553)[1-10] symmetric tilt boundary", "141.1°, Σ9 (221)[1-10] symmetric tilt boundary", "148.4°, Σ27 (552)[1-10] symmetric tilt boundary", "153.5°, Σ19 (331)[1-10] symmetric tilt boundary", "159.9°, Σ33 (441)[1-10] symmetric tilt boundary", "163.9°, Σ51 (551)[1-10] symmetric tilt boundary"], "about": "DFT at 0 K in the DFT code, on the lowest form that a search with potentials found, but for any that was set aside. r²SCAN relaxed it, and PBEsol and RPBE are single points, scaled to their own bulk volumes. The boundary has the crystal's own composition. The parted faces keep the boundary's repeat, with no larger reconstruction, and may keep part of the boundary. A larger repeat or a further search may find a weaker cut. Our energies of conducting compounds' boundaries have no lab check, as we found no usable measurement."}, {"for": ["124.1°, Σ41 (443)[1-10] symmetric tilt boundary"], "about": "DFT at 0 K in the DFT code, on the lowest form that a search with potentials found, but for any that was set aside. r²SCAN relaxed it, and PBEsol and RPBE are single points, scaled to their own bulk volumes. The boundary has the crystal's own composition. The parted faces keep the boundary's repeat, or a small multiple of it, with no larger reconstruction, and may keep part of the boundary. A larger repeat or a further search may find a weaker cut. Our energies of conducting compounds' boundaries have no lab check, as we found no usable measurement."}], "members": [{"member": "22.8°, Σ51 (117)[1-10] symmetric tilt boundary", "r²SCAN": 1.319, "PBEsol": 1.277, "RPBE": 1.105}, {"member": "26.5°, Σ19 (116)[1-10] symmetric tilt boundary", "r²SCAN": 1.306, "PBEsol": 1.267, "RPBE": 1.089}, {"member": "31.6°, Σ27 (115)[1-10] symmetric tilt boundary", "r²SCAN": 1.451, "PBEsol": 1.407, "RPBE": 1.212}, {"member": "38.9°, Σ9 (114)[1-10] symmetric tilt boundary", "r²SCAN": 1.361, "PBEsol": 1.325, "RPBE": 1.142}, {"member": "44.0°, Σ57 (227)[1-10] symmetric tilt boundary", "r²SCAN": 1.495, "PBEsol": 1.464, "RPBE": 1.268}, {"member": "50.5°, Σ11 (113)[1-10] symmetric tilt boundary", "r²SCAN": 1.444, "PBEsol": 1.403, "RPBE": 1.235}, {"member": "59.0°, Σ33 (225)[1-10] symmetric tilt boundary", "r²SCAN": 1.377, "PBEsol": 1.322, "RPBE": 1.164}, {"member": "70.5°, Σ3 (112)[1-10] symmetric tilt boundary", "r²SCAN": 0.603, "PBEsol": 0.548, "RPBE": 0.49}, {"member": "80.6°, Σ43 (335)[1-10] symmetric tilt boundary", "r²SCAN": 1.488, "PBEsol": 1.405, "RPBE": 1.247}, {"member": "93.4°, Σ17 (334)[1-10] symmetric tilt boundary", "r²SCAN": 1.595, "PBEsol": 1.548, "RPBE": 1.349}, {"member": "97.0°, Σ57 (445)[1-10] symmetric tilt boundary", "r²SCAN": 1.676, "PBEsol": 1.617, "RPBE": 1.412}, {"member": "109.5°, Σ3 (111)[1-10] symmetric tilt boundary", "r²SCAN": 1.556, "PBEsol": 1.472, "RPBE": 1.298}, {"member": "124.1°, Σ41 (443)[1-10] symmetric tilt boundary", "note": "The grains are distorted even in their middles (an atom's neighbours lie up to 0.22 Å from their places), so the two boundaries interact. ", "r²SCAN": 1.475, "PBEsol": 1.416, "RPBE": 1.242}, {"member": "129.5°, Σ11 (332)[1-10] symmetric tilt boundary", "r²SCAN": 1.364, "PBEsol": 1.272, "RPBE": 1.108}, {"member": "134.0°, Σ59 (553)[1-10] symmetric tilt boundary", "r²SCAN": 1.461, "PBEsol": 1.402, "RPBE": 1.213}, {"member": "141.1°, Σ9 (221)[1-10] symmetric tilt boundary", "r²SCAN": 1.527, "PBEsol": 1.464, "RPBE": 1.288}, {"member": "148.4°, Σ27 (552)[1-10] symmetric tilt boundary", "note": "Few or none of the search's random starts led straight to this form, so a lower one may well exist. The grains are distorted even in their middles (an atom's neighbours lie up to 0.13 Å from their places), so the two boundaries interact. ", "r²SCAN": 1.556, "PBEsol": 1.503, "RPBE": 1.306}, {"member": "153.5°, Σ19 (331)[1-10] symmetric tilt boundary", "r²SCAN": 1.665, "PBEsol": 1.626, "RPBE": 1.403}, {"member": "159.9°, Σ33 (441)[1-10] symmetric tilt boundary", "r²SCAN": 1.497, "PBEsol": 1.461, "RPBE": 1.257}, {"member": "163.9°, Σ51 (551)[1-10] symmetric tilt boundary", "r²SCAN": 1.328, "PBEsol": 1.31, "RPBE": 1.126}], "agreement": {"margin": 0.02, "all methods": {"on_each_member's_sign": {"agree": 20, "disagree": 0}, "on_each_pair's_order": {"agree": 157, "disagree": 1, "too_close_to_tell": 32}}, "PBEsol against r²SCAN": {"on_each_member's_sign": {"agree": 20, "disagree": 0}, "on_each_pair's_order": {"agree": 159, "disagree": 1, "too_close_to_tell": 30}, "mean_difference": -0.0518, "mean_absolute_difference_as_percent_of_the_mean_size": 3.6, "mean_absolute_difference_in_changes_between_members_as_percent_of_their_mean_size": 10.4}, "RPBE against r²SCAN": {"on_each_member's_sign": {"agree": 20, "disagree": 0}, "on_each_pair's_order": {"agree": 164, "disagree": 0, "too_close_to_tell": 26}, "mean_difference": -0.23, "mean_absolute_difference_as_percent_of_the_mean_size": 16.1, "mean_absolute_difference_in_changes_between_members_as_percent_of_their_mean_size": 16.0}}}, {"quantity": "the work of separation, in J/m²", "methods_and_checks": [{"for": ["22.8°, Σ51 (117)[1-10] symmetric tilt boundary", "26.5°, Σ19 (116)[1-10] symmetric tilt boundary", "31.6°, Σ27 (115)[1-10] symmetric tilt boundary", "38.9°, Σ9 (114)[1-10] symmetric tilt boundary", "44.0°, Σ57 (227)[1-10] symmetric tilt boundary", "50.5°, Σ11 (113)[1-10] symmetric tilt boundary", "59.0°, Σ33 (225)[1-10] symmetric tilt boundary", "70.5°, Σ3 (112)[1-10] symmetric tilt boundary", "80.6°, Σ43 (335)[1-10] symmetric tilt boundary", "93.4°, Σ17 (334)[1-10] symmetric tilt boundary", "97.0°, Σ57 (445)[1-10] symmetric tilt boundary", "109.5°, Σ3 (111)[1-10] symmetric tilt boundary", "129.5°, Σ11 (332)[1-10] symmetric tilt boundary", "134.0°, Σ59 (553)[1-10] symmetric tilt boundary", "141.1°, Σ9 (221)[1-10] symmetric tilt boundary", "148.4°, Σ27 (552)[1-10] symmetric tilt boundary", "153.5°, Σ19 (331)[1-10] symmetric tilt boundary", "159.9°, Σ33 (441)[1-10] symmetric tilt boundary", "163.9°, Σ51 (551)[1-10] symmetric tilt boundary"], "about": "DFT at 0 K in the DFT code, on the lowest form that a search with potentials found, but for any that was set aside. r²SCAN relaxed it, and PBEsol and RPBE are single points, scaled to their own bulk volumes. The boundary has the crystal's own composition. The parted faces keep the boundary's repeat, with no larger reconstruction, and may keep part of the boundary. A larger repeat or a further search may find a weaker cut. Our energies of conducting compounds' boundaries have no lab check, as we found no usable measurement."}, {"for": ["124.1°, Σ41 (443)[1-10] symmetric tilt boundary"], "about": "DFT at 0 K in the DFT code, on the lowest form that a search with potentials found, but for any that was set aside. r²SCAN relaxed it, and PBEsol and RPBE are single points, scaled to their own bulk volumes. The boundary has the crystal's own composition. The parted faces keep the boundary's repeat, or a small multiple of it, with no larger reconstruction, and may keep part of the boundary. A larger repeat or a further search may find a weaker cut. Our energies of conducting compounds' boundaries have no lab check, as we found no usable measurement."}], "members": [{"member": "22.8°, Σ51 (117)[1-10] symmetric tilt boundary", "r²SCAN": 3.87, "PBEsol": 4.1, "RPBE": 3.26}, {"member": "26.5°, Σ19 (116)[1-10] symmetric tilt boundary", "r²SCAN": 3.84, "PBEsol": 4.06, "RPBE": 3.22}, {"member": "31.6°, Σ27 (115)[1-10] symmetric tilt boundary", "r²SCAN": 3.79, "PBEsol": 4.01, "RPBE": 3.19}, {"member": "38.9°, Σ9 (114)[1-10] symmetric tilt boundary", "r²SCAN": 4.03, "PBEsol": 4.24, "RPBE": 3.38}, {"member": "44.0°, Σ57 (227)[1-10] symmetric tilt boundary", "r²SCAN": 3.79, "PBEsol": 3.99, "RPBE": 3.15}, {"member": "50.5°, Σ11 (113)[1-10] symmetric tilt boundary", "r²SCAN": 3.75, "PBEsol": 3.96, "RPBE": 3.1}, {"member": "59.0°, Σ33 (225)[1-10] symmetric tilt boundary", "r²SCAN": 3.7, "PBEsol": 3.9, "RPBE": 3.05}, {"member": "70.5°, Σ3 (112)[1-10] symmetric tilt boundary", "r²SCAN": 4.16, "PBEsol": 4.35, "RPBE": 3.44}, {"member": "80.6°, Σ43 (335)[1-10] symmetric tilt boundary", "r²SCAN": 3.47, "PBEsol": 3.69, "RPBE": 2.85}, {"member": "93.4°, Σ17 (334)[1-10] symmetric tilt boundary", "r²SCAN": 3.48, "PBEsol": 3.67, "RPBE": 2.86}, {"member": "97.0°, Σ57 (445)[1-10] symmetric tilt boundary", "r²SCAN": 3.36, "PBEsol": 3.57, "RPBE": 2.76}, {"member": "109.5°, Σ3 (111)[1-10] symmetric tilt boundary", "r²SCAN": 3.53, "PBEsol": 3.76, "RPBE": 2.93}, {"member": "124.1°, Σ41 (443)[1-10] symmetric tilt boundary", "note": "The grains are distorted even in their middles (an atom's neighbours lie up to 0.22 Å from their places), so the two boundaries interact. ", "r²SCAN": 3.45, "PBEsol": 3.65, "RPBE": 2.83}, {"member": "129.5°, Σ11 (332)[1-10] symmetric tilt boundary", "r²SCAN": 3.49, "PBEsol": 3.73, "RPBE": 2.91}, {"member": "134.0°, Σ59 (553)[1-10] symmetric tilt boundary", "r²SCAN": 3.42, "PBEsol": 3.62, "RPBE": 2.82}, {"member": "141.1°, Σ9 (221)[1-10] symmetric tilt boundary", "r²SCAN": 3.36, "PBEsol": 3.56, "RPBE": 2.76}, {"member": "148.4°, Σ27 (552)[1-10] symmetric tilt boundary", "note": "Few or none of the search's random starts led straight to this form, so a lower one may well exist. The grains are distorted even in their middles (an atom's neighbours lie up to 0.13 Å from their places), so the two boundaries interact. ", "r²SCAN": 3.23, "PBEsol": 3.42, "RPBE": 2.65}, {"member": "153.5°, Σ19 (331)[1-10] symmetric tilt boundary", "r²SCAN": 3.04, "PBEsol": 3.2, "RPBE": 2.48}, {"member": "159.9°, Σ33 (441)[1-10] symmetric tilt boundary", "r²SCAN": 3.09, "PBEsol": 3.25, "RPBE": 2.52}, {"member": "163.9°, Σ51 (551)[1-10] symmetric tilt boundary", "r²SCAN": 3.14, "PBEsol": 3.27, "RPBE": 2.55}], "agreement": {"margin": 0.04, "all methods": {"on_each_member's_sign": {"agree": 20, "disagree": 0}, "on_each_pair's_order": {"agree": 172, "disagree": 0, "too_close_to_tell": 18}}, "PBEsol against r²SCAN": {"on_each_member's_sign": {"agree": 20, "disagree": 0}, "on_each_pair's_order": {"agree": 176, "disagree": 0, "too_close_to_tell": 14}, "mean_difference": 0.2, "mean_absolute_difference_as_percent_of_the_mean_size": 5.6, "mean_absolute_difference_in_changes_between_members_as_percent_of_their_mean_size": 8.0}, "RPBE against r²SCAN": {"on_each_member's_sign": {"agree": 20, "disagree": 0}, "on_each_pair's_order": {"agree": 172, "disagree": 0, "too_close_to_tell": 18}, "mean_difference": -0.614, "mean_absolute_difference_as_percent_of_the_mean_size": 17.3, "mean_absolute_difference_in_changes_between_members_as_percent_of_their_mean_size": 10.8}}}, {"quantity": "the excess volume, in Å³/Å²", "methods_and_checks": [{"for": ["22.8°, Σ51 (117)[1-10] symmetric tilt boundary", "26.5°, Σ19 (116)[1-10] symmetric tilt boundary", "31.6°, Σ27 (115)[1-10] symmetric tilt boundary", "38.9°, Σ9 (114)[1-10] symmetric tilt boundary", "44.0°, Σ57 (227)[1-10] symmetric tilt boundary", "50.5°, Σ11 (113)[1-10] symmetric tilt boundary", "59.0°, Σ33 (225)[1-10] symmetric tilt boundary", "70.5°, Σ3 (112)[1-10] symmetric tilt boundary", "80.6°, Σ43 (335)[1-10] symmetric tilt boundary", "93.4°, Σ17 (334)[1-10] symmetric tilt boundary", "97.0°, Σ57 (445)[1-10] symmetric tilt boundary", "109.5°, Σ3 (111)[1-10] symmetric tilt boundary", "129.5°, Σ11 (332)[1-10] symmetric tilt boundary", "134.0°, Σ59 (553)[1-10] symmetric tilt boundary", "141.1°, Σ9 (221)[1-10] symmetric tilt boundary", "148.4°, Σ27 (552)[1-10] symmetric tilt boundary", "153.5°, Σ19 (331)[1-10] symmetric tilt boundary", "159.9°, Σ33 (441)[1-10] symmetric tilt boundary", "163.9°, Σ51 (551)[1-10] symmetric tilt boundary"], "about": "DFT at 0 K in the DFT code, on the lowest form that a search with potentials found, but for any that was set aside. r²SCAN relaxed it, and PBEsol and RPBE are single points, scaled to their own bulk volumes. The boundary has the crystal's own composition. The parted faces keep the boundary's repeat, with no larger reconstruction, and may keep part of the boundary. A larger repeat or a further search may find a weaker cut. Our energies of conducting compounds' boundaries have no lab check, as we found no usable measurement."}, {"for": ["124.1°, Σ41 (443)[1-10] symmetric tilt boundary"], "about": "DFT at 0 K in the DFT code, on the lowest form that a search with potentials found, but for any that was set aside. r²SCAN relaxed it, and PBEsol and RPBE are single points, scaled to their own bulk volumes. The boundary has the crystal's own composition. The parted faces keep the boundary's repeat, or a small multiple of it, with no larger reconstruction, and may keep part of the boundary. A larger repeat or a further search may find a weaker cut. Our energies of conducting compounds' boundaries have no lab check, as we found no usable measurement."}], "members": [{"member": "22.8°, Σ51 (117)[1-10] symmetric tilt boundary", "r²SCAN": 0.41}, {"member": "26.5°, Σ19 (116)[1-10] symmetric tilt boundary", "r²SCAN": 0.43}, {"member": "31.6°, Σ27 (115)[1-10] symmetric tilt boundary", "r²SCAN": 0.46}, {"member": "38.9°, Σ9 (114)[1-10] symmetric tilt boundary", "r²SCAN": 0.48}, {"member": "44.0°, Σ57 (227)[1-10] symmetric tilt boundary", "r²SCAN": 0.54}, {"member": "50.5°, Σ11 (113)[1-10] symmetric tilt boundary", "r²SCAN": 0.5}, {"member": "59.0°, Σ33 (225)[1-10] symmetric tilt boundary", "r²SCAN": 0.44}, {"member": "70.5°, Σ3 (112)[1-10] symmetric tilt boundary", "r²SCAN": 0.17}, {"member": "80.6°, Σ43 (335)[1-10] symmetric tilt boundary", "r²SCAN": 0.36}, {"member": "93.4°, Σ17 (334)[1-10] symmetric tilt boundary", "r²SCAN": 0.48}, {"member": "97.0°, Σ57 (445)[1-10] symmetric tilt boundary", "r²SCAN": 0.5}, {"member": "109.5°, Σ3 (111)[1-10] symmetric tilt boundary", "r²SCAN": 0.63}, {"member": "124.1°, Σ41 (443)[1-10] symmetric tilt boundary", "note": "The grains are distorted even in their middles (an atom's neighbours lie up to 0.22 Å from their places), so the two boundaries interact. ", "r²SCAN": 0.53}, {"member": "129.5°, Σ11 (332)[1-10] symmetric tilt boundary", "r²SCAN": 0.6}, {"member": "134.0°, Σ59 (553)[1-10] symmetric tilt boundary", "r²SCAN": 0.56}, {"member": "141.1°, Σ9 (221)[1-10] symmetric tilt boundary", "r²SCAN": 0.48}, {"member": "148.4°, Σ27 (552)[1-10] symmetric tilt boundary", "note": "Few or none of the search's random starts led straight to this form, so a lower one may well exist. The grains are distorted even in their middles (an atom's neighbours lie up to 0.13 Å from their places), so the two boundaries interact. ", "r²SCAN": 0.54}, {"member": "153.5°, Σ19 (331)[1-10] symmetric tilt boundary", "r²SCAN": 0.47}, {"member": "159.9°, Σ33 (441)[1-10] symmetric tilt boundary", "r²SCAN": 0.45}, {"member": "163.9°, Σ51 (551)[1-10] symmetric tilt boundary", "r²SCAN": 0.41}]}]}